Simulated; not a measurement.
{"reaction": "PtCl2(CO)2 + Zn(C2H5)2 → Pt(C2H5)Cl(CO)2 + Zn(C2H5)Cl", "what": "Exchange of ligands in the gas: Cl on Pt changes places with C2H5 on the Zn of Zn(C2H5)2.", "about": "One reaction of two uncharged molecules in the gas. The first is a precursor for atomic layer or chemical vapour deposition, a fragment of one or the product of its earlier exchanges, and the other a co-reactant, etchant, by-product or radical that it may meet. Such reactions run where doses overlap, and are only analogues of those on a surface. The reaction was listed by rule, so the same pair may react faster in another way, and its molecules may never have been made. Each is taken as a monomer, though some, such as BH3 and many of Al's, dimerise. Formulas show which atoms are joined, and no multiple bonds.", "method": {"program": "PySCF 2.15.1, in Gaussian basis sets with density fitting. Elements beyond Kr have scalar-relativistic core potentials, and lighter ones no relativity.", "search": "The learned potential OrbMol-v2 searched each molecule's shapes, conformers and spins. It sought the path from random guesses with the bonds half made, and by drawing the free molecules together, and followed each saddle down on both sides. Isomers of one complex are taken to interconvert freely.", "structures": "The lowest few forms of each molecule and the lowest path's saddles were relaxed in ωB97X-D3(BJ), in def2-TZVP with def2-SVP on C and H. So were that path's intermediates, and the reactants' complex and the deepest one where the potential binds them by over 34 kJ/mol, in one whole spin. That functional also gave the harmonic vibrations (by finite differences), the dipoles, the Mayer bond orders and the Hirshfeld charges, whose free atoms are spherical, spin-restricted Hartree–Fock ones.", "energies": "Single points on those structures in def2-TZVPD, with no counterpoise correction. ωB97M-V is the main method, and each molecule has the spin that is lowest in it. Open shells are unrestricted, and so is a singlet saddle, pair's complex or molecule with a partly filled d shell, where ωB97X-D3(BJ) finds that lower. Those states were tested for stability only in that functional, from which the others start. The d⁰ molecules of Cr, Ru and Os were tested too, unless a doubt says otherwise, but are taken as open shells only where all four functionals prefer that by 8 kJ/mol or more, since exact exchange favours it. Other singlet molecules are restricted and untested. r²SCAN has no exact exchange, and usually puts barriers too low. Spin–orbit coupling is left out, but for the levels of free O, OH and halogen atoms, which are from separate first-order PBE0 runs in our DFT code.", "CCSD(T)": "On restricted Hartree–Fock orbitals with a frozen core, in def2-TZVPP, plus MP2's change on going to def2-QZVPP. It isn't extrapolated to a complete basis. Transition metals' outer s and p shells, and the d shells of Ga to Br and In to I, are correlated in these valence bases with no counterpoise correction, which overbinds their saddles and complexes (by up to 26 kJ/mol, or 39%, in a few tests in MP2).", "thermal_terms": "Ideal gases at 1 bar, of rigid rotors with unscaled harmonic vibrations, each in one conformer. The entropy of modes under about 100 cm⁻¹ is damped by Grimme's formula. All the methods share these terms.", "rates": "Transition-state theory from the free reactants over each saddle, with Eckart's tunnelling. That is in series with their meeting, as hard spheres 5 Å across, and with the products' parting, by detailed balance with such a meeting (or for a single product, with its falling apart at kT/h). They're forward rates, in the limit of high pressure, with any complex in a steady state. An error of 10 kJ/mol changes one eightfold at 300 °C. The shared entropies' error can be tenfold too, and isn't in the spread."}, "known_errors": ["Against measurements on small molecules, ωB97M-V missed three of our five marks. Its reaction enthalpies are off by 7 kJ/mol on average (8%) in 27 cases with no transition metal, which passed, and by 20 (24%) in 14 with one, which missed. Its 16 rates of abstraction are off threefold on average, which passed. Its 12 other rates are off twentyfold, and their changes between like cases by 106%, which missed. The worst are its only two of transition metals: Ti(NMe2)4 with NH3 is ten million times too slow, for no known reason, and Fe(CO)4 with H2, which changes spin, 20,000 times too fast. Its 20 activation energies are off by 7 kJ/mol (42%), which missed. In that order CCSD(T), which lacks that Ti case, is off by 6%, 16%, elevenfold, eightfold and 21%. Four more cases have no calculated rate. Nearly all the rates are of silanes and germanes, and none is of Mo, W, Ru, Rh or Ir, nor of an exchange between centres, a silylation, an addition to an oxo or a transfer of O.", "In 47 random cases with a rate, most of them small, a separate search from other random starts gave one over ten times higher in 1 (2%), by 300,000 times, and over ten times lower in 2.", "DFT refines only the potential's lowest saddle for a stage, unless that fails. "], "molecules": {"PtCl2(CO)2": {"spin": "singlet", "reacting_bonds": ["Pt–Cl 2.28 Å, order 0.81"], "charges_e": ["Pt +0.33"], "dipole_D": 5.68, "symmetry_number": 2}, "Zn(C2H5)2": {"spin": "singlet", "reacting_bonds": ["Zn–C 1.96 Å, order 0.97"], "charges_e": ["Zn +0.48"], "dipole_D": 0.13, "symmetry_number": 2}, "Pt(C2H5)Cl(CO)2": {"spin": "singlet", "reacting_bonds": ["Pt–C 2.08 Å, order 0.84"], "charges_e": ["Pt +0.30"], "dipole_D": 3.78, "symmetry_number": 1}, "Zn(C2H5)Cl": {"spin": "singlet", "reacting_bonds": ["Zn–Cl 2.11 Å, order 1.02"], "charges_e": ["Zn +0.50"], "dipole_D": 2.61, "symmetry_number": 1}}, "reaction_enthalpy_at_298_K_kJ_mol": {"ωB97M-V": -111.7, "PW6B95-D3(BJ)": -110.0, "PBE0-D3(BJ)": -108.9, "r²SCAN-D4": -107.3, "CCSD(T)": -114.1, "range": "6.8 kJ/mol, 6% of their mean size", "signs": "agree"}, "of_which_zero_point_kJ_mol": 3.7, "reaction_entropy_at_298_K_J_mol_K": -0.2, "ωB97M-V_reaction_free_energy_at_1_bar_kJ_mol": {"100 °C": -111.6, "200 °C": -111.5, "300 °C": -111.4, "400 °C": -111.2}, "paths": [{"whole_spin": "singlet", "tries": 176, "path": "The lowest found. A lower one may exist.", "stages": [{"saddle_between": "the reactants' complex and the products' complex, by descents in DFT", "imaginary_mode_cm-1": "149i", "enthalpy_over_the_free_reactants_at_298_K_kJ_mol": {"ωB97M-V": 20.7, "PW6B95-D3(BJ)": 16.6, "PBE0-D3(BJ)": 17.5, "r²SCAN-D4": 10.1, "range": "10.6 kJ/mol, 65% of their mean size", "signs": "agree"}, "of_which_zero_point_kJ_mol": 1.1, "entropy_at_298_K_J_mol_K": -188.9, "parting": ["Pt–Cl 2.44 Å, order 0.52", "Zn–C 2.11 Å, order 0.69"], "forming": ["Pt–C 2.58 Å, order 0.18", "Zn–Cl 2.52 Å, order 0.31"], "other_bonds_between_the_two": ["Cl–Zn 2.64 Å, order 0.23"], "charge_on_the_first_reactants_atoms_e": 0.1, "structure_Å": "Pt 0.00 0.00 0.00; C -0.79 -1.06 -1.36; O -1.29 -1.70 -2.14; C 1.72 0.10 -0.79; O 2.75 0.20 -1.23; Cl 0.89 1.17 1.80; Cl -1.63 -1.09 1.47; Zn -1.73 1.43 1.56; C -2.55 2.13 3.20; H -2.22 3.18 3.35; H -3.65 2.18 3.07; C -2.20 1.29 4.44; H -2.53 0.25 4.32; H -1.11 1.26 4.61; H -2.66 1.68 5.36; C -1.76 1.82 -0.51; H -1.09 1.82 -1.38; H -1.75 2.89 -0.21; C -3.17 1.38 -0.92; H -3.22 0.32 -1.18; H -3.90 1.52 -0.10; H -3.55 1.96 -1.78"}], "lowest_complexes_found": [{"what": "the products' complex", "enthalpy_over_the_free_reactants_at_298_K_kJ_mol": {"ωB97M-V": -164.6, "PBE0-D3(BJ)": -156.6, "r²SCAN-D4": -154.4, "range": "10.2 kJ/mol, 6% of their mean size", "signs": "agree"}, "entropy_at_298_K_J_mol_K": -174.8, "parting": ["Pt–Cl 3.21 Å, order 0.10", "Zn–C 3.95 Å, order 0.00"], "forming": ["Pt–C 2.08 Å, order 0.85", "Zn–Cl 2.19 Å, order 0.83"], "other_bonds_between_the_two": ["Cl–Zn 2.52 Å, order 0.34"], "charge_on_the_first_reactants_atoms_e": -0.07}]}], "rates": {"°C": [100, 200, 300, 400], "log10_rate_constant_cm3_per_molecule_and_s": {"ωB97M-V": [-19.3, -18.6, -18.1, -17.7], "PW6B95-D3(BJ)": [-18.7, -18.1, -17.7, -17.4], "PBE0-D3(BJ)": [-18.8, -18.2, -17.8, -17.5], "r²SCAN-D4": [-17.8, -17.4, -17.1, -16.9], "range": [1.5, 1.2, 1.0, 0.8]}, "ωB97M-V_log10_chance_per_collision": [-9.6, -9.0, -8.5, -8.2], "ωB97M-V_limited_at_300_°C_by": "a saddle", "ωB97M-V_tunnelling_factor_at_the_highest_saddle": [1.0, 1.0, 1.0, 1.0]}, "notes_on_the_results": {"doubts": ["A complex didn't converge in PW6B95-D3(BJ)."]}, "run_times": ["search over shapes, conformers and spins, with the learned potential OrbMol-v2, 4 runs (7 to 15 atoms): 19 to 43 s each on 4 vCPUs (AMD EPYC, Intel Xeon).", "ωB97X-D3(BJ) relaxations and vibrations, and single points in four functionals, in PySCF (7 atoms): 2,332 s on 16 vCPUs (AMD EPYC).", "ωB97X-D3(BJ) relaxations and vibrations, and single points in four functionals, in PySCF, 2 runs (13 to 15 atoms): 303 to 1,450 s each on 8 vCPUs (AMD EPYC).", "ωB97X-D3(BJ) relaxations and vibrations, and single points in four functionals, in PySCF (9 atoms): 205 s on 4 vCPUs (AMD EPYC).", "search for a reaction's path, with the learned potential OrbMol-v2, 2 runs (22 atoms): 458 to 1,002 s each on 16 vCPUs (AMD EPYC, Intel Xeon).", "ωB97X-D3(BJ) saddle search and vibrations, and single points in four functionals, in PySCF (22 atoms): 7,688 s on 16 vCPUs (Intel Xeon).", "ωB97X-D3(BJ) relaxation of a complex, its vibrations, and single points in four functionals, in PySCF (22 atoms): 7,976 s on 16 vCPUs (AMD EPYC).", "CCSD(T) in a triple-zeta basis, and MP2 in that and a quadruple-zeta one, in PySCF, 3 runs (7 to 15 atoms): 822 to 3,044 s each on 16 vCPUs (AMD EPYC).", "CCSD(T) in a triple-zeta basis, and MP2 in that and a quadruple-zeta one, in PySCF (9 atoms): 350 s on 8 vCPUs (AMD EPYC)."]}